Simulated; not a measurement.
{"title": "Ta dissolved in IrAl", "series": ["Guests in IrAl, on the Al site", "Guests in IrAl, on the Ir site", "Ta in intermetallic compounds, on a host atom's site"], "method": "Plane-wave PAW DFT in our DFT code, in a neutral periodic cell of the ideal crystal, of fixed size, at 0 K, with no zero-point energy or spin–orbit coupling. The learned potentials PET-MAD-S 1.6 and PET-OMat-S 1.0 proposed starting structures, and give none of the values. r²SCAN relaxed them with quicker settings: a 2×2×2 k-mesh, a smearing of 0.2 eV, coarser grids, larger cores for a host's late metals, and plane waves that fade out around 390 eV. r²SCAN's energies are single points at those structures, on a 5×5×5 mesh (interpolated from a coarser one) with that cutoff at 570 eV and a search for lower electronic and magnetic states, and are extrapolated from a smearing of 0.1 eV to none. PBEsol, RPBE and optB86b-vdW gave single points on the coarse mesh, with spin only where r²SCAN has moments and with those structures stretched to each one's own lattice, and take r²SCAN's correction for the mesh. Tantalum has 13 valence electrons.", "definitions": "A solution energy is that of putting one guest atom in the crystal, and is positive where that costs energy. The guest comes from body-centred cubic Ta. A removed host atom joins its own pure element (face-centred cubic Ir; face-centred cubic Al), so energies for different sites aren't for one equilibrium. A relaxation volume is by how much the defect would swell a free crystal, from the cell's pressure. The strain energy is roughly what that swelling would take off the solution energy, and hasn't been taken off.", "known_errors": "These solution energies haven't been checked against measurements. In tests, a final mesh 1.6 times as dense moved 9 solution energies by 0.03 eV on average (0.9% of their size, and 0.06 eV at most). Cells of twice the size moved 15 solution energies by 0.05 eV on average (1.4% of their size, and 0.19 eV at most). VASP in our DFT code's place moved 9 solution energies by 0.01 eV on average (0.3% of their size, and 0.03 eV at most).", "doubts": ["Some of these results are doubtful; see the notes after them."], "host": {"name": "IrAl", "structure": "CsCl type", "space_group": "Pm-3m (221)", "r²SCAN lattice constants, Å": [2.994, 2.994, 2.994], "r²SCAN bulk modulus, GPa": 250, "supercell": "108 sites, at least 12.7 Å from their images", "formation energy, eV per atom": {"r²SCAN": -1.04, "PBEsol": -0.93, "RPBE": -0.92, "optB86b-vdW": -0.93}, "r²SCAN mean Bader charges, e": {"Ir": -2.33, "Al": 2.33}}, "sites": {"on the Ir site": {"solution energy, eV": {"against pure Ir": {"r²SCAN": 2.85, "PBEsol": 2.69, "RPBE": 2.63, "optB86b-vdW": 2.63}}, "agreement": "r²SCAN, PBEsol, RPBE and optB86b-vdW put it from 2.63 to 2.85 eV, a spread of 8% of r²SCAN's value.", "in r²SCAN": {"guest's nearest atoms' distances, Å": {"Al": [2.64, 2.64, 2.64, 2.64, 2.64, 2.64, 2.64, 2.64], "Ir": [3.01, 3.01, 3.01, 3.01, 3.01, 3.01]}, "guest's Bader charge, e": -0.52, "guest's Bader volume, Å³": 18.8, "guest's moment, μB": 1.24, "relaxation volume, Å³": 6.1, "guest's moment in the other methods, μB": {"PBEsol": 0.0, "RPBE": 0.56, "optB86b-vdW": 0.0}, "those distances in the perfect crystal, Å": {"Al": [2.59, 2.59, 2.59, 2.59, 2.59, 2.59, 2.59, 2.59], "Ir": [2.99, 2.99, 2.99, 2.99, 2.99, 2.99]}, "guest's distance from the site, Å": 0.0, "largest move of a host atom, Å": 0.05, "strain energy of the fixed cell, eV": 0.02, "atoms around the guest (x y z from it, Å)": "Al -1.53 -1.53 1.52; Al -1.53 -1.53 -1.52; Al 1.53 1.53 1.52; Al 1.53 -1.53 1.52; Al -1.53 1.53 -1.53; Al 1.53 -1.53 -1.52; Al 1.53 1.53 -1.53; Al -1.53 1.53 1.53; Ir 0.00 0.00 -3.01; Ir 0.00 0.00 3.01; Ir -3.01 0.00 0.00; Ir 0.00 3.01 0.00; Ir 3.01 0.00 0.00; Ir 0.00 -3.01 0.00"}}, "on the Al site": {"solution energy, eV": {"against pure Al": {"r²SCAN": 2.1, "PBEsol": 1.91, "RPBE": 1.73, "optB86b-vdW": 1.85}}, "agreement": "r²SCAN, PBEsol, RPBE and optB86b-vdW put it from 1.73 to 2.10 eV, a spread of 18% of r²SCAN's value.", "in r²SCAN": {"guest's nearest atoms' distances, Å": {"Ir": [2.62, 2.62, 2.62, 2.62, 2.62, 2.63, 2.63, 2.63], "Al": [3.03, 3.03, 3.03, 3.03, 3.03, 3.03]}, "guest's Bader charge, e": 1.71, "guest's Bader volume, Å³": 10.9, "guest's moment, μB": 0.0, "relaxation volume, Å³": 8.5, "those distances in the perfect crystal, Å": {"Ir": [2.59, 2.59, 2.59, 2.59, 2.59, 2.59, 2.59, 2.59], "Al": [2.99, 2.99, 2.99, 2.99, 2.99, 2.99]}, "guest's distance from the site, Å": 0.0, "largest move of a host atom, Å": 0.04, "strain energy of the fixed cell, eV": 0.04, "atoms around the guest (x y z from it, Å)": "Ir 1.51 -1.52 1.51; Ir -1.52 -1.52 1.52; Ir -1.52 1.52 1.52; Ir 1.51 -1.52 -1.52; Ir 1.51 1.52 -1.52; Ir -1.52 -1.52 -1.52; Ir 1.52 1.52 1.52; Ir -1.52 1.52 -1.52; Al 0.00 0.00 3.03; Al 0.00 0.00 -3.03; Al 3.03 0.00 0.00; Al 0.00 -3.03 0.00; Al 0.00 3.03 0.00; Al -3.03 0.00 0.00"}}}, "notes_on_the_results": {"doubts": ["In r²SCAN this ideal crystal would gain by forming vacancies at any chemical potentials, so a real one probably differs from it, and nothing is given for an equilibrium.", "In r²SCAN the guest and a vacancy on the Al sites still attract by 0.33 eV when 5.19 Å apart. If that comes from the cell's size, that site's solution, binding and activation energies are off by up to as much."]}, "run_times": ["r²SCAN relaxation of the perfect supercell, in our DFT code (108 atoms): 48 s on 16 vCPUs (AMD EPYC).", "r²SCAN single points at the full cutoff, on the fine mesh with a search for lower electronic states, and on the coarse mesh, in our DFT code, 3 runs (108 atoms): 34 to 42 s each on one H100.", "single points in PBEsol, RPBE, optB86b-vdW, in our DFT code, 3 runs (108 atoms): 11 to 35 s each on one H100.", "relaxations of a reference crystal or molecule in each functional, in our DFT code, 8 runs (1 to 2 atoms): 6 to 24 s each on 8 vCPUs (AMD EPYC).", "a search for single sites' forms with the learned potential PET-OMat-S 1.0, which only proposes structures, 2 runs (108 atoms): 38 to 57 s each on 4 vCPUs (AMD EPYC, Intel Xeon).", "r²SCAN relaxations of one site, in our DFT code, 2 runs (108 atoms): 171 to 178 s each on 8 vCPUs (AMD EPYC 9755, Intel Xeon 6975P-C)."]}